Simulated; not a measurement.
{"formula": "Ti3Te5", "space_group": "P-1", "property": "surface energy and work function", "of": {"face": "(-3 1 3)", "termination": "Ti3Te5, with Ti3Te5 at 1.94 Å beneath it as cut"}, "method": {"name": "r²SCAN+rVV10 on a slab", "program": "dft"}, "notes": ["The cut breaks 11.2 Ti–Te (2.72 to 2.84 Å) bonds per nm², for the two new faces together.", "The slab is bare and stoichiometric. A learned potential (PET-OMat) chose its cut and starting positions, from which r²SCAN+rVV10 relaxed it.", "The values leave out spin–orbit coupling.", "The remaining notes are on the crystal's structure and ground state.", "r²SCAN+rVV10 can give a metal moments that are too large, or that the real one lacks, and can choose the wrong order."], "caution": "Some of these results are doubtful; see the notes after them.", "structure": {"cell": {"a": 6.722, "b": 7.472, "c": 9.249, "alpha": 105.54, "beta": 111.1, "gamma": 90.35}, "sites": [["Ti", "1a", 0, 0, 0], ["Ti", "1e", 0.5, 0.5, 0], ["Ti", "2i", 0.0977, 0.7165, 0.1999], ["Ti", "2i", 0.313, 0.1034, 0.6017], ["Te", "2i", 0.0202, 0.9328, 0.6959], ["Te", "2i", 0.1805, 0.4496, 0.6987], ["Te", "2i", 0.2218, 0.3536, 0.1124], ["Te", "2i", 0.3885, 0.8587, 0.0923], ["Te", "2i", 0.4136, 0.7432, 0.5016]], "relaxed_in": "r²SCAN+rVV10", "starting_structure": "a guess, made by putting other elements into another crystal's structure, and relaxing or resizing it with learned potentials", "slab": {"atoms": 96, "thickness_A": 11.6, "surface_cell": {"a": 9.27, "b": 23.36, "gamma": 81.1}}}, "values": {"surface_energy_J_per_m2": null, "work_function_eV": null}, "ground_state": {"method": "r²SCAN+rVV10", "program": "dft", "energy_above_hull_meV_per_atom": 10, "magnetic_order": "ferromagnetic"}, "notes_on_the_results": {"notes": ["The slab, or the cell that it's set against, may not have kept the crystal's state of spins and orbitals. So its figures are unreliable, and none is given as a value."], "on_the_method": {"known_error": "None applies, since it gives no value."}}, "run_times": {"this_property": ["The learned potential PET-OMat, first guess at the structure, which DFT may not use (16 atoms): 14 s on 4 vCPUs (AMD EPYC).", "The learned potential PET-OMat, screening and relaxations of candidate slabs, 3 runs (at most 96 atoms): from 46 s (1 face) to 8.2 min (22 faces) on 16 vCPUs (AMD EPYC), summing to 10 min.", "r²SCAN+rVV10 relaxation in a fixed cell (32 atoms, 24 k-points, spin-polarised, cell with vacuum, 4 steps): 62 min on 16 vCPUs (Intel Xeon).", "r²SCAN+rVV10 relaxation in a fixed cell, 3 runs (spin-polarised, cell with vacuum): from 3.2 h (64 atoms, 12 k-points, 5 steps) to 4.4 h (96 atoms, 8 k-points, 11 steps) on 32 vCPUs (AMD EPYC), summing to 11 h.", "r²SCAN+rVV10 single point, 4 runs (spin-polarised): from 9.4 min (16 atoms, 594 k-points) to 33 min (32 atoms, 54 k-points, cell with vacuum) on 16 vCPUs (Intel Xeon), summing to 95 min.", "r²SCAN+rVV10 single point, 4 runs (spin-polarised): from 14 min (32 atoms, 330 k-points) to 1.9 h (64 atoms, 30 k-points, cell with vacuum) on 32 vCPUs, summing to 3.7 h.", "r²SCAN+rVV10 relaxation in a fixed cell, with its SCF unconverged, 3 runs (spin-polarised, cell with vacuum): from 22 min (64 atoms, 12 k-points) to 4.7 h (96 atoms, 8 k-points) on 32 vCPUs, summing to 6.4 h.", "r²SCAN+rVV10 relaxation in a fixed cell, out of memory (96 atoms, 8 k-points, spin-polarised, cell with vacuum): 7 s on 32 vCPUs (Intel Xeon).", "Together these used 729 vCPU-hours.", "These runs were for 5 cuts of its faces together."]}}